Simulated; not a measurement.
{"property": "how strain changes a point defect's energies", "host": "silicon", "formula": "Si", "defect": "N on a site of Si paired with Sb on a site of Si", "symbol": "N_Si–Sb_Si", "method": "Plane-wave PAW DFT in our DFT code, in a supercell of 256 sites with one k-point away from Γ, Gaussian smearing of 0.01 eV and no symmetry, at 0 K and without vibrations, dispersion or spin–orbit coupling. Each charge starts from its own lowest site, structure and spin, which a search of many sites, rebonded shapes and random moves had found in r²SCAN and HSE06, without strain and with an older build. HSE06 relaxed the atoms to 0.005 eV/Å without strain, and to 0.01 at each strain of the series. DD-r²SCAN and r²SCAN each moved the atoms again, without strain. Each method has its own lattice and elastic constants, and its cutoff's middle is 510 eV in HSE06, 570 eV in DD-r²SCAN and 570 eV in r²SCAN. DD-r²SCAN is a dielectric-dependent global hybrid on r²SCAN, whose 8.5% of exact exchange is the inverse of r²SCAN's optical permittivity. G₀W₀ gives only the slope of the host's gap, on r²SCAN's orbitals and lattice and among 6×6×6 k-points, and warned that its gap or screening isn't converged. Each relaxed cell was searched for lower electronic states. A strained one starts from the unstrained structure and magnetic order, so another form may come lower under strain. Dipoles come from the stress less the perfect supercell's, averaged over the defect's own symmetry.", "known_error": "Against measurements, and as a share of their mean size, HSE06 missed the volumes of 12 dopants in Si, Ge, GaAs and diamond by 20% on average, the pressure shifts of 16 levels in Si, Ge, GaAs and InP by 19%, and the traceless dipoles of 6 defects in Si and diamond by 26%, with every clear sign right. Most of those levels' shifts are largely the band's own. No other host was checked, and so no oxide or nitride.", "definitions": "Strain and stress are positive in tension. The conventional cell's a lies along x and its b in the plane of x and y, and tensors are listed as xx, yy, zz, yz, xz and xy. The elastic dipole is minus the formation energy's slope in the strain, with the atoms' chemical potentials fixed. The relaxation volume is that energy's slope in the pressure, where 1 Å³ is 6.24 meV/GPa. It's the crystal's change of volume at a fixed number of sites. An atom's listed neighbours are only its nearest, and may leave out bonds that are over about a tenth longer. Under biaxial strain the crystal is a film on the named plane with a free face, and under uniaxial stress a bar along the named direction with free sides, both by linear elasticity. Slopes are for the printed orientation under each equivalent plane or direction. The series takes at each sign the one that lowers the energy most, as if the defect could turn.", "notes": [], "host_crystal": {"space_group": "Fd-3m", "a_b_c_Å": {"HSE06": [5.439, 5.439, 5.439], "DD-r²SCAN": [5.438, 5.438, 5.438], "r²SCAN": [5.444, 5.444, 5.444]}, "volume_per_atom_Å3": {"HSE06": 20.11, "DD-r²SCAN": 20.1, "r²SCAN": 20.17}, "bulk_modulus_GPa": {"HSE06": 98, "DD-r²SCAN": 99, "r²SCAN": 97}, "elastic_constants_in_HSE06_GPa": {"C11": 169, "C12": 63, "C44": 81}, "band_gap_eV": {"HSE06": 1.14, "DD-r²SCAN": 1.13, "r²SCAN": 0.77}, "gap_under_pressure_meV_per_GPa": {"HSE06": -17.8, "DD-r²SCAN": -17.0, "r²SCAN": -17.7, "G₀W₀": -15.4}}, "states": [{"charge": 0, "net_spin_μB": 0, "structure_in_HSE06": {"point_group_within_0.04_Å": "3m", "in_words": "One Sb has 3 Si at 2.54 Å, and lies on a site of Si, which in the perfect crystal has 4 neighbours at a mean 2.35 Å. One N has 3 Si at 1.82 Å, and lies 0.84 Å from a site of Si, which in the perfect crystal has 4 neighbours at a mean 2.35 Å. The host's other largest moves are Si by 0.41 Å, Si by 0.41 Å and Si by 0.41 Å.", "nearest_atoms_Å": ["N -0.88 0.88 0.88", "Sb 0.88 -0.88 -0.88", "Si 0.58 1.65 1.65", "Si -1.65 1.65 -0.58", "Si -1.65 -0.58 1.65", "Si -0.41 -2.43 -2.43", "Si 2.43 0.41 -2.43", "Si 2.43 -2.43 0.41"]}, "Bader_charges_and_volumes_in_HSE06": "Sb -0.24 e and 31.0 Å³; N -2.30 e and 16.9 Å³", "elastic_dipole_eV": {"HSE06": [-7.2, -7.2, -7.2, 7.2, -7.2, -7.2], "DD-r²SCAN": [-6.8, -6.8, -6.8, 7.3, -7.3, -7.3], "r²SCAN": [-6.6, -6.6, -6.6, 7.1, -7.1, -7.1]}, "relaxation_volume_Å3": {"HSE06": -11.7, "DD-r²SCAN": -11.1, "r²SCAN": -11.0}, "slopes_of_the_formation_energy": {"meV_per_%_of_biaxial_strain": {"(0 0 1), (0 1 0), (1 0 0)": {"HSE06": 90, "DD-r²SCAN": 87, "r²SCAN": 84}}, "meV_per_%_of_strain_under_uniaxial_stress": {"[1 1 0], [1 0 1], [0 1 -1]": {"HSE06": 119, "DD-r²SCAN": 118, "r²SCAN": 115}, "[1 -1 0], [1 0 -1], [0 1 1]": {"HSE06": -34, "DD-r²SCAN": -37, "r²SCAN": -36}}}}], "agreement_of_the_methods": "Each of the defect's volumes and slopes has 3 methods. Of the 4 that aren't close to zero, they agree on every sign, and their range is a median 7% of the largest size. With r²SCAN in VASP at 600 eV, on the same lattice, elastic constants and k-points, the relaxation volume of the charge 0 is -10.6 Å³ against -11.0, which differs by 2% of the host's volume per atom. Its dipole's components change by up to 0.2 eV and its principal values by 0.3, of at most 13.7.", "series_in_HSE06": {"hydrostatic_pressure": {"volume_change_%": [-1.5, 0.0, 1.5], "pressure_GPa": [1.52, 0.0, -1.42], "band_gap_eV": [1.109, 1.136, 1.162], "charge_0": {"change_in_formation_energy_meV": [-111, 0, 104], "mean_distance_from_Sb_to_its_3_nearest_Si_Å": [2.532, 2.541, 2.551], "mean_distance_from_N_to_its_3_nearest_Si_Å": [1.818, 1.825, 1.832]}}, "biaxial_strain_on_(0 0 1)_unless_another_is_named": {"strain_%": [-2.0, -1.0, 0.0, 1.0, 2.0], "stress_GPa": [-3.92, -1.9, 0.0, 1.8, 3.49], "volume_change_per_unit_strain": 1.26, "band_gap_eV": [0.89, 1.015, 1.136, 0.965, 0.8], "charge_0": {"change_in_formation_energy_meV": [-227, -101, 0, 80, 143], "mean_distance_from_Sb_to_its_3_nearest_Si_Å": [2.528, 2.534, 2.541, 2.549, 2.558], "mean_distance_from_N_to_its_3_nearest_Si_Å": [1.813, 1.819, 1.825, 1.831, 1.837]}}, "uniaxial_stress_along_[1 1 0]_unless_another_is_named": {"strain_%": [-1.0, 0.0, 1.0], "stress_GPa": [-1.76, 0.0, 1.7], "volume_change_per_unit_strain": 0.59, "band_gap_eV": [1.027, 1.136, 1.048], "charge_0": {"direction": ["[1 1 0]", null, "[1 -1 0]"], "change_in_formation_energy_meV": [-121, 0, -41], "mean_distance_from_Sb_to_its_3_nearest_Si_Å": [2.537, 2.541, 2.544], "mean_distance_from_N_to_its_3_nearest_Si_Å": [1.82, 1.825, 1.826]}}}, "run_times": ["HSE06 relaxation and search for lower states of the perfect supercell, in our DFT code (256 atoms): 48 s on one H200.", "HSE06 relaxation and search for lower states, in our DFT code (256 atoms): 54 s on one H100.", "HSE06 relaxations and searches for lower states under strain of the perfect supercell, in our DFT code, 4 runs (256 atoms): 83 to 147 s each on one H200.", "HSE06 relaxations and searches for lower states under strain, in our DFT code (256 atoms): 373 s on one H100.", "DD-r²SCAN relaxation and search for lower states of the perfect supercell, in our DFT code (256 atoms): 62 s on one H200.", "DD-r²SCAN relaxation and search for lower states, in our DFT code (256 atoms): 67 s on one H100.", "r²SCAN relaxation and search for lower states of the perfect supercell, in our DFT code (256 atoms): 229 s on 16 vCPUs (AMD EPYC).", "r²SCAN relaxation and search for lower states, in our DFT code (256 atoms): 333 s on 16 vCPUs (AMD EPYC 9755)."]}